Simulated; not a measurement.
{"material": "Fd-3m Co₃O₄(100) on I-42d MgSiAs₂(001)", "family": "junctions of semiconductors and insulators", "design": {"substrate": "MgSiAs2", "film": "Co3O4", "fit": 1}, "method": "One abrupt interface between two stoichiometric slabs in vacuum, at 0 K, with the film strained to the substrate. Indices are on the axes of each space group's standard setting. Each crystal was relaxed beforehand in r²SCAN+rVV10 in VASP. The learned potential PET-MAD ranked its faces and endings, and with D3 chose the arrangement, and but for magnetic metals and some other magnets set the film's thinning and inner displacements and each slab's far face, which DFT holds as they are. r²SCAN+rVV10 in our DFT code (PAW, 480 eV, dipole correction) relaxed up to 6 Å on each side of the interface, and the same atoms of each slab alone, for up to three pairs of endings. The values are those of the pair with the highest work of separation less the cost of its two cuts, which is the potential's less what the bare slabs gain in DFT. Band edges are those of the unstrained bulk crystals in HSE06, plus any spin–orbit shift from r²SCAN in VASP, lined up by the atoms' potentials in each slab's middle, and followed to the interface along any field there.", "check_against_measurements": {"summary": "The valence offsets were compared with published measurements on 103 pairs, whatever face was measured, and the conduction offsets on 40, many of them derived from measured gaps. They were 0.91 and 0.93 eV off (root mean square). Half of the valence offsets were within 0.38 eV, but 19 missed by over 1 eV, and the worst by 3.9 eV. Sorted afterwards, those with a face that is said to be made neutral by a partly filled plane, or with a warning of a field, did no better than predicting no change, and those with a gap of over 6 eV were about 1.2 eV off. The work and the dipole are unchecked. About a fifth of the library was added after this comparison: most of its magnets, ordered alloys and semimetals, every crystal of over 24 atoms, and those with Pr, Nd or a noble gas.", "properties": {"valence offset": {"bar": "missed, with a mean error in a change of 0.92 eV, against a bar of 0.35 and 1.76 for predicting no change", "least_change_taken_as_resolved": "0.95 eV"}, "conduction offset": {"bar": "missed, with a mean error in a change of 0.70 eV, against a bar of 0.35 and 1.42 for predicting no change", "least_change_taken_as_resolved": "0.95 eV"}}}, "known_limit": "Our DFT code often warns that a k-mesh, which is shifted off Γ, lacks the crystal's symmetry. For 107 bulk crystals with that warning, the HSE06 gaps were within 0.1 eV of VASP's. Its effect on the slabs is untested.", "warnings": ["HSE06 can miss a magnet's gap by over 1 eV. It makes those of iron(III)'s and chromium(III)'s oxides too wide, and those of manganese(II)'s compounds too narrow.", "Nothing tests how far the two crystals would react in time, or whether this interface could be grown. Other faces, endings or oxygen contents can give very different values."], "caution": "Some of these results are doubtful; see the notes after them.", "substrate": {"formula": "MgSiAs2", "space_group": "I-42d", "lattice_lengths_A": [5.901, 5.901, 10.67], "face": "(001)", "cells_in_the_ending": 1, "outer_planes_before_relaxing": "As, MgSi at 1.3 Å, As₂ at 2.7 Å (the cut goes through a plane of As₂, and leaves it partly filled, with As)", "on_the_relaxed_bare_face": "each element's outermost atom lies at a depth of 0.0 Å for As, 1.3 Å for Mg and 1.6 Å for Si", "hse06_gap_eV": 1.76, "r2scan_rvv10_gap_without_spin_orbit_coupling_eV": 1.47, "spin_orbit_coupling_included": true, "bare_ionisation_energy_eV": 5.82, "bare_electron_affinity_eV": 4.07}, "film": {"formula": "Co3O4", "space_group": "Fd-3m", "lattice_lengths_A": [8.024, 8.024, 8.024], "face": "(100)", "cells_in_the_ending": 1, "outer_planes_before_relaxing": "CoO₂, Co at 1.1 Å, Co₂O₄ at 2.1 Å (the cut goes through a plane of Co₂O₄, and leaves it partly filled, with CoO₂)", "on_the_relaxed_bare_face": "each element's outermost atom lies at a depth of 0.0 Å for O and 0.2 Å for Co", "space_group_note": "The group is that without the spins. The cell was relaxed in a magnetic order of lower symmetry.", "note": "The lattice lengths are the unstrained crystal's, and the bare levels the strained film's.", "hse06_gap_eV": 3.2, "r2scan_rvv10_gap_without_spin_orbit_coupling_eV": 1.04, "spin_orbit_coupling_included": false, "bare_ionisation_energy_eV": 7.15, "bare_electron_affinity_eV": 3.95}, "fit": "1 cell of Co₃O₄(100) on 1 of MgSiAs₂(001), with [01-1] along [100], in 34.8 Å² and 113 atoms; the film is strained by +4.0% and +4.0% in the plane and −4.4% along its normal", "values": {"valence_offset_eV": -1.08, "conduction_offset_eV": 0.36, "work_of_separation_J_per_m2": 3.21, "shortest_distance_across_A": 1.67, "interface_dipole_eV": 0.24, "alignment": "straddling (type I), with the lower conduction edge in MgSiAs₂ and the higher valence edge in MgSiAs₂"}, "standard_errors": {}, "definitions": {"valence_offset_eV": "The film's valence edge less the substrate's.", "conduction_offset_eV": "The film's conduction edge less the substrate's.", "work_of_separation_J_per_m2": "The energy to part the interface into two relaxed slabs, with the film still strained.", "shortest_distance_across_A": "The shortest distance between an atom of the substrate and one of the film.", "interface_dipole_eV": "How far joining raises the film's levels against the substrate's, from where a common vacuum level puts them."}, "search": ["the learned potential PET-MAD, with D3's dispersion, relaxed 64 placings, and has a work of separation of 3.98 J/m² for this one", "MgSiAs₂ ends, before relaxing and in one cell of its face, in As, MgSi at 1.3 Å, As₂ at 2.7 Å (the cut goes through a plane of As₂, and leaves it partly filled, with As)", "Co₃O₄ ends, before relaxing and in one cell of its face, in CoO₂, Co at 1.1 Å, Co₂O₄ at 2.1 Å (the cut goes through a plane of Co₂O₄, and leaves it partly filled, with CoO₂)", "the potential has no spin, and was given Ni in place of Co", "in the search, magnetic Co₃O₄ kept its bulk's structure throughout"], "other_endings": [], "bonding": "shortest distance across 1.67 Å (O–Si, the film's atom first); contacts within 1.17 times their covalent radii and 0.7 Å of both atoms' shortest: O–Si 2.9 per nm² at 1.67 Å, O–As 2.9 per nm² at 1.95 Å, O–Mg 8.6 per nm² at 1.99–2.02 Å, Co–As 5.7 per nm² at 2.43–2.50 Å", "magnetism": ["bulk Co₃O₄ is antiferromagnetic, with 2.5 µB on Co, which came lowest from 2 collinear starts in VASP's r²SCAN before it was relaxed, by 16 meV for each magnetic atom; longer and non-collinear orders weren't tried, and the real crystal's may differ", "in our DFT code's spheres, which differ from VASP's, its magnetic atoms nearest the interface have 1.8 µB on Co, against 2.3 µB on Co at the bare face; inside the slab they have 2.4 µB on Co", "Co₃O₄'s cells are counted as magnetic ones, and its slab's moments needn't cancel", "with spins started as in the bulk, the joined cell has 3.0 µB, and its parts −3.0"], "moments_of_the_structures_atoms_bohr_magnetons": [0.0, 0.0, 0.0, 0.0, -0.0, 0.0, -0.0, 0.0, -0.0, 0.0, -0.0, -0.0, 0.0, -0.0, 0.0, -0.0, 0.0, -0.0, 0.0, 0.0, -0.0, 0.0, -0.0, 0.0, -0.0, 0.0, 0.0, -0.0, -0.0, 0.0, 0.0, -0.02, 0.01, 0.0, 0.0, 0.0, 0.16, 2.44, 0.44, -2.32, 0.15, 0.2, 0.16, -0.13, -0.04, -0.03, 2.4, -0.05, -0.04, 0.01, -0.01, 0.04, 0.05, -2.36, 0.05, 0.05, 0.0, -0.0, -0.05, -0.05, 2.36, -0.05, -0.05, 0.0, 0.0, 0.05, 0.05, -2.36, 0.05, 0.05, 0.0, -0.0, -0.05, -0.05, 2.36, -0.05, -0.05, -0.0, -0.0, 0.05, 0.05, -2.36, 0.05, 0.05, 0.0, 0.0, -0.05, -0.05, 2.36, -0.05, -0.05, 0.0, -0.01, 0.05, 0.05, -2.38, 0.04, 0.05, 0.01, 0.01, -0.04, -0.04, 2.38, -0.02, -0.03, -0.03, 0.22, 0.03, 0.05, -1.84, -0.03, 0.94, -0.03], "structure": {"cell_A": [[5.901, 0.0, 0.0], [0.0, 5.901, 0.0], [0.0, 0.0, 60.48]], "symbols": "As Mg Si As As Mg Si As As Mg Si As As Mg Si As As Mg Si As As Mg Si As As Mg Si As As Mg Si As As Mg Si As O Co O Co O O Co Co O O Co O O Co Co O O Co O O Co Co O O Co O O Co Co O O Co O O Co Co O O Co O O Co Co O O Co O O Co Co O O Co O O Co Co O O Co O O Co Co O O Co O O Co Co O O Co O Co O", "substrate_atoms": 36, "positions_from_the_learned_potential_A": [[1.15, 3.68, 7.74], [0.34, 5.65, 9.16], [2.47, 3.3, 9.44], [1.7, 1.44, 10.6], [4.2, 4.5, 10.5], [5.84, 2.93, 11.85], [2.97, 0.0, 11.97], [4.43, 1.27, 13.29], [1.45, 4.61, 13.23], [2.95, 2.95, 14.59], [0.0, 0.0, 14.59], [4.64, 4.43, 15.92], [1.26, 1.48, 15.92], [2.95, 0.0, 17.25], [0.0, 2.95, 17.25], [1.48, 4.21, 18.59], [4.43, 1.69, 18.59], [0.0, 0.0, 19.92], [2.95, 2.95, 19.92], [1.69, 1.48, 21.26], [4.21, 4.43, 21.26], [0.0, 2.95, 22.59], [2.95, 0.0, 22.59], [4.43, 1.26, 23.92], [1.48, 4.64, 23.92], [2.95, 2.95, 25.26], [0.0, 0.0, 25.26], [4.58, 4.45, 26.59], [1.31, 1.45, 26.61], [2.99, 0.01, 28.12], [5.86, 2.94, 27.81], [1.3, 4.2, 29.24], [4.67, 1.63, 29.35], [0.59, 0.89, 31.41], [3.05, 3.01, 30.3], [3.52, 5.17, 31.04], [0.76, 0.89, 52.74], [2.24, 2.22, 52.64], [3.71, 3.54, 52.54], [0.76, 5.17, 51.68], [5.04, 2.22, 50.82], [2.39, 2.22, 50.82], [3.71, 3.69, 50.72], [3.71, 0.74, 50.72], [2.39, 5.17, 50.62], [5.04, 5.17, 50.62], [0.76, 2.22, 49.76], [3.71, 0.59, 48.9], [3.71, 3.84, 48.9], [5.19, 5.17, 48.8], [2.24, 5.17, 48.8], [0.76, 3.84, 48.71], [0.76, 0.59, 48.71], [3.71, 2.22, 47.85], [2.08, 5.17, 46.99], [5.34, 5.17, 46.99], [0.76, 0.74, 46.89], [0.76, 3.69, 46.89], [5.34, 2.22, 46.79], [2.08, 2.22, 46.79], [3.71, 5.17, 45.93], [0.76, 3.54, 45.07], [0.76, 0.89, 45.07], [2.24, 2.22, 44.97], [5.19, 2.22, 44.97], [3.71, 0.89, 44.87], [3.71, 3.54, 44.87], [0.76, 5.17, 44.01], [5.04, 2.22, 43.15], [2.39, 2.22, 43.15], [3.71, 3.69, 43.05], [3.71, 0.74, 43.05], [2.39, 5.17, 42.95], [5.04, 5.17, 42.95], [0.76, 2.22, 42.09], [3.71, 0.59, 41.23], [3.71, 3.84, 41.23], [5.19, 5.17, 41.13], [2.24, 5.17, 41.13], [0.76, 3.84, 41.04], [0.76, 0.59, 41.04], [3.71, 2.22, 40.18], [2.08, 5.17, 39.32], [5.34, 5.17, 39.32], [0.76, 0.74, 39.22], [0.76, 3.69, 39.22], [5.34, 2.22, 39.12], [2.08, 2.22, 39.12], [3.71, 5.17, 38.26], [0.76, 3.54, 37.4], [0.76, 0.89, 37.4], [2.24, 2.22, 37.3], [5.19, 2.22, 37.3], [3.71, 0.89, 37.2], [3.71, 3.54, 37.2], [0.76, 5.17, 36.34], [5.04, 2.22, 35.48], [2.39, 2.22, 35.48], [3.71, 3.69, 35.38], [3.71, 0.74, 35.38], [2.39, 5.17, 35.28], [5.04, 5.17, 35.28], [0.76, 2.22, 34.42], [3.71, 0.59, 33.56], [3.71, 3.84, 33.56], [5.19, 5.17, 33.46], [2.24, 5.17, 33.46], [0.76, 3.84, 33.36], [0.76, 0.59, 33.36], [3.71, 2.22, 32.5], [5.34, 5.17, 31.64], [0.76, 3.69, 31.55], [2.08, 2.22, 31.45]], "relaxed_positions_A": [[1.15, 3.68, 7.74], [0.34, 5.65, 9.16], [2.47, 3.3, 9.44], [1.7, 1.44, 10.6], [4.2, 4.5, 10.5], [5.84, 2.93, 11.85], [2.97, 0.0, 11.97], [4.43, 1.27, 13.29], [1.45, 4.61, 13.23], [2.95, 2.95, 14.59], [0.0, 0.0, 14.59], [4.64, 4.43, 15.92], [1.26, 1.48, 15.92], [2.95, 0.0, 17.25], [0.0, 2.95, 17.25], [1.48, 4.21, 18.59], [4.43, 1.69, 18.59], [0.0, 0.0, 19.92], [2.95, 2.95, 19.92], [1.69, 1.48, 21.26], [4.21, 4.43, 21.26], [0.0, 2.95, 22.59], [2.95, 0.0, 22.59], [4.43, 1.26, 23.92], [1.48, 4.64, 23.92], [2.95, 2.95, 25.26], [0.0, 0.0, 25.26], [4.54, 4.48, 26.57], [1.29, 1.48, 26.6], [3.01, 0.09, 28.12], [5.83, 2.97, 27.8], [1.32, 4.27, 29.16], [4.68, 1.68, 29.38], [0.54, 0.88, 31.49], [2.96, 3.01, 30.26], [3.37, 5.14, 31.11], [0.8, 0.88, 52.84], [2.27, 2.2, 52.74], [3.75, 3.52, 52.64], [0.8, 5.15, 51.78], [5.07, 2.2, 50.92], [2.43, 2.2, 50.92], [3.75, 3.68, 50.82], [3.75, 0.72, 50.82], [2.43, 5.15, 50.72], [5.07, 5.15, 50.72], [0.8, 2.2, 49.86], [3.75, 0.57, 49.0], [3.75, 3.83, 49.0], [5.22, 5.15, 48.9], [2.27, 5.15, 48.9], [0.8, 3.83, 48.81], [0.8, 0.57, 48.81], [3.75, 2.2, 47.95], [2.12, 5.15, 47.09], [5.38, 5.15, 47.09], [0.8, 0.72, 46.99], [0.8, 3.68, 46.99], [5.38, 2.2, 46.89], [2.12, 2.2, 46.89], [3.75, 5.15, 46.03], [0.8, 3.52, 45.17], [0.8, 0.88, 45.17], [2.27, 2.2, 45.07], [5.22, 2.2, 45.07], [3.75, 0.88, 44.97], [3.75, 3.52, 44.97], [0.8, 5.15, 44.11], [5.07, 2.2, 43.25], [2.43, 2.2, 43.25], [3.75, 3.68, 43.15], [3.75, 0.72, 43.15], [2.43, 5.15, 43.05], [5.07, 5.15, 43.05], [0.8, 2.2, 42.19], [3.75, 0.57, 41.33], [3.75, 3.83, 41.33], [5.22, 5.15, 41.23], [2.27, 5.15, 41.23], [0.8, 3.83, 41.14], [0.8, 0.57, 41.14], [3.75, 2.2, 40.28], [2.12, 5.15, 39.42], [5.38, 5.15, 39.42], [0.8, 0.72, 39.32], [0.8, 3.68, 39.32], [5.38, 2.2, 39.22], [2.12, 2.2, 39.22], [3.75, 5.15, 38.36], [0.8, 3.52, 37.5], [0.8, 0.88, 37.5], [2.27, 2.2, 37.4], [5.22, 2.2, 37.4], [3.75, 0.88, 37.3], [3.75, 3.52, 37.3], [0.83, 5.15, 36.43], [5.03, 2.19, 35.49], [2.49, 2.19, 35.49], [3.76, 3.68, 35.45], [3.76, 0.71, 35.44], [2.49, 5.14, 35.38], [5.05, 5.14, 35.43], [0.86, 2.18, 34.43], [3.79, 0.49, 33.56], [3.81, 3.87, 33.58], [5.27, 5.14, 33.56], [2.36, 5.11, 33.4], [0.83, 3.88, 33.4], [0.83, 0.5, 33.42], [3.79, 2.19, 32.78], [5.24, 5.16, 31.67], [0.79, 3.85, 31.49], [2.01, 2.21, 31.38]], "largest_force_eV_per_A": 0.289}, "notes_on_the_results": {"warnings": ["MgSiAs₂'s bare levels, and so the dipole, are those of its partly filled plane, and may be far from a real surface's. So may the line-up, where the crystals hardly bond.", "Alone, the slab of Co₃O₄ has states deep in its gap, as a face that isn't fully reconstructed does. Its bare levels, the dipole and the work may therefore be far from a real surface's, and so may the line-up where the crystals hardly bond.", "The joined cell has rearranged, moving an atom of Mg in MgSiAs₂ by 1.4 Å, and another search could end elsewhere.", "The crystals have begun to react or mix, and the values include that. These atoms have lost at least half of their shortest bonds to their own crystal, and are bonded to the other: 1 As of MgSiAs₂ (from Mg to O).", "Relaxation hadn't settled in the joined cell (0.29 eV/Å)."]}, "run_times": ["structure search with the learned potential PET-MAD and D3 (113 atoms): 297 s on 16 vCPUs (AMD EPYC).", "r²SCAN+rVV10 potentials and edges of a bulk crystal in our DFT code, 2 runs (8 to 14 atoms): 14 to 15 s each on 16 vCPUs (AMD EPYC, Intel Xeon).", "HSE06 band edges of a bulk crystal in our DFT code, 2 runs (8 to 14 atoms): 16 to 31 s each on 16 vCPUs (AMD EPYC).", "r²SCAN+rVV10 relaxation of a slab in our DFT code, 6 runs (36 to 113 atoms): 55 to 6,371 s each on 16 vCPUs (Intel Xeon).", "r²SCAN+rVV10 single point of a slab in our DFT code, 3 runs (36 to 113 atoms): 38 to 1,981 s each on 16 vCPUs (Intel Xeon)."]}